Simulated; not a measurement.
{"series": "Thermal ALD from Ir(CH2CHCH2)3 and CH3OH", "what_changes": "the film or its face", "about": "These values are gathered from the members' own records, and the series may have further members that aren't given here. A pair of members is compared in the methods that have both. The methods disagree on it if two put it in opposite orders, each by more than any stated margin, and it's otherwise too close to tell if one is within that margin. Signs are counted likewise. A percentage is null where the mean size is within the margin. Agreement between methods doesn't show that they're right.", "quantities": [{"quantity": "the lowest temperature at which the precursor by itself goes on depositing its metal, or a carbide, nitride, oxide or phosphide of it, in K", "methods_and_checks": ["Our own mean-field simulations of thermal ALD on one face of the film, every 25 °C from 50 to 650 °C, with rate constants from plane-wave DFT: rev-vdW-DF2's structures and vibrations, and each functional's single points. Doses are 10 Pa of the precursor for 2 s and 100 Pa of each co-reactant for 10 s. optB88-vdW is close kin to rev-vdW-DF2, and RPBE has no dispersion, which can give a molecule a false barrier to landing. The model has only the film's own surface and buries free carbon only where a quantity says so, so it can miss the decomposition that ends a real window. It assumes that by-products never return, so that an uphill cycle can run, that a dose of Si or B limits itself, and that just one layer of a compound film can react in a cycle, and mixes freely. It also assumes that H and a co-reactant's own species don't crowd the precursor's, though in DFT's layers they do. Many windows rest on that, so a note gives rev-vdW-DF2's value with shared crowding where it differs. Each cycle has its own list of steps, whose choice can change a carbon-bearing precursor's growth hundreds of times, and decide whether there is any. A full layer can jam, since a step's products need their whole size in it, which can give a false lack of growth. Growth can be very sensitive to those sizes: making one residue 7% smaller cut one cycle's a hundredfold, and giving fragments that differ only in H their own sizes, in place of one, moved some onsets by over 200 K, in several functionals alike. Growth counts as the film's where it's near its composition, the precursor doesn't go on depositing with its residues, and no one foreign solid stays favoured, with over one atom a nm² of its foreign elements on the face, through all the doses (in unlimited growth, the precursor's) of the last cycle, or of most of the last ones where they swing. One usually is after some dose, so a real film may be impure. Growth doesn't count as self-limited where a longer dose of the precursor, or of a co-reactant with Al or Zn, was found to raise the deposit steeply, to several layers. All four functionals put every checked deposition from a halide, a carbonyl or RuO4 too far uphill, by about half of its enthalpy's mean size, so a lack of growth, or etching, may be false even where they agree. This model missed our pass mark against published processes (70% of each outcome right, and temperatures within 50 K, better than guessing their median and 75% in order). So did an earlier version, whose cases guided its changes. It ran at its own doses, on flat faces, and is fitted to no case, but wasn't built blind to any. Growth counted, self-limited or not, at any temperature that the paper tried, unless one foreign solid stayed favoured. The figures are rev-vdW-DF2's. Its new cases are too few for a pass. Of 6 processes that grew the metal, it grew it in 3, but all of those are just old cases with one more dose. In 6 that grew an oxide or a nitride, it grew no metal, but nothing else either. For 7 precursors, its temperatures of decomposition were a mean 219 K from the published ones (42% of the absolute temperature; +162 K with its sign), or 120 K (23%; +40 K) if their carbon can become graphite, against 85 K for guessing their median. Many of the published ones are only upper bounds, and one is disputed. On the old cases, which are no test of the changes, it grew the metal in 19 of the 24 that did (RPBE in 4, and rev-vdW-DF2 in 2 if every adsorbate crowds every other), and wrongly in 3 of the 11 that didn't. It was off by 78 K (16%; +58 K) in 18 lowest reported temperatures of growth, against 47 K for guessing, and by 267 K (50%; +255 K) in 8 of decomposition, or 126 K (24%; +37 K) with graphite, against 86 K. Temperatures outside 50 to 650 °C count as those ends, and without graphite 9 of the 15 precursors didn't decompose below 650 °C. Most of the processes that grew the metal burn the ligands of Ru, Rh or Ir, and none confirms the model's growth from a chloride, or of a silicide or an aluminide. The model also missed our pass mark on published processes for Co, Cu, Ni, Pt, W and four nitrides, with no silicide or aluminide among them. They were listed beforehand, but the model was then changed after runs on closely related cycles, and a few weren't calculated. In rev-vdW-DF2 it grew the metal in 13 of 15 that did (7 if every adsorbate crowds every other, and 4 in RPBE), though two of those were only a Cu precursor's own decomposition. The count stayed at 13 until more of nitrogen's steps were added, which made it 14, but that came after these results had been seen, so the gain is no test. It grew the metal in just 2 of 12 more that had been set aside as poorer tests. It grew a conducting nitride in 2 of 10 that did, and only from 450 °C. Of 28 that gave an oxide, another nitride or nothing, it wrongly grew the conductor in 11 (4 with that crowding), and nothing in 14. With O₂ or O₃ as the only co-reactant, all 12 processes of Co, Cu, Ni and W really gave oxides, but it gave the metal in 7. It was off by a mean 122 K (23% of the absolute temperature; +89 K with its sign) in 11 lowest reported temperatures of growth, most of all on the nitrides, against 79 K for guessing their median. In 11 temperatures of decomposition, many only bounds and none on Cu or Ni, it was off by 264 K (51%; +264 K), or 135 K (26%; +84 K) with graphite, against 66 K. Those figures count as 650 °C the 2 that didn't grow below that, and the 7 that didn't decompose (1 with graphite)."], "members": [{"member": "Ir(100)", "note": "No temperature can be given in rev-vdW-DF2, r²SCAN+rVV10, optB88-vdW and RPBE. The precursor's carbon has no sink in the model's main runs, so any that stays shuts the face, and limits the growth by assumption. A lack of deposition by the precursor alone, or a window's upper end, is therefore no sign that it's stable. In the other limit, if its carbon can also become graphite with no barrier, which may be too easy, the precursor alone first goes on depositing at 150 °C in rev-vdW-DF2. Only bare C atoms and chains become graphite, so any other fragments can jam the face, and delay that by over 100 K."}, {"member": "Ir(111)", "note": "No temperature can be given in RPBE. With shared crowding, 623 K. As the precursor lands, a ligand already lets go of much of its hold on the metal, so its binding includes that, and its first barriers aren't those of the whole molecule. Whether a search finds such a form is partly chance, and can make similar precursors' binding differ by over 2 eV. The precursor's carbon has no sink in the model's main runs, so any that stays shuts the face, and limits the growth by assumption. A lack of deposition by the precursor alone, or a window's upper end, is therefore no sign that it's stable. In the other limit, if its carbon can also become graphite with no barrier, which may be too easy, the precursor alone first goes on depositing at 200 °C in rev-vdW-DF2. Only bare C atoms and chains become graphite, so any other fragments can jam the face, and delay that by over 100 K.", "rev-vdW-DF2": 673.0, "r²SCAN+rVV10": 573.0, "optB88-vdW": 648.0}, {"member": "Ir(211)", "note": "Perhaps lower in rev-vdW-DF2, r²SCAN+rVV10 and optB88-vdW. In the model all sites are alike, and each fragment and top has the best place that was found, so on this face every site can act as the step's edge, and the terraces have no paths of their own. As the precursor lands, a ligand already lets go of much of its hold on the metal, so its binding includes that, and its first barriers aren't those of the whole molecule. Whether a search finds such a form is partly chance, and can make similar precursors' binding differ by over 2 eV. The precursor's carbon has no sink in the model's main runs, so any that stays shuts the face, and limits the growth by assumption. A lack of deposition by the precursor alone, or a window's upper end, is therefore no sign that it's stable. In the other limit, if its carbon can also become graphite with no barrier, which may be too easy, the precursor alone first goes on depositing at 50 °C in rev-vdW-DF2. Only bare C atoms and chains become graphite, so any other fragments can jam the face, and delay that by over 100 K.", "rev-vdW-DF2": 323.0, "r²SCAN+rVV10": 323.0, "optB88-vdW": 323.0, "RPBE": 523.0}], "agreement": {"margin": 25.0, "all methods but RPBE": {"on_each_member's_sign": {"agree": 2, "disagree": 0}, "on_each_pair's_order": {"agree": 1, "disagree": 0}}, "all methods": {"on_each_member's_sign": {"agree": 2, "disagree": 0}, "on_each_pair's_order": {"agree": 1, "disagree": 0}}, "r²SCAN+rVV10 against rev-vdW-DF2": {"on_each_member's_sign": {"agree": 2, "disagree": 0}, "on_each_pair's_order": {"agree": 1, "disagree": 0}, "mean_difference": -50.0, "mean_absolute_difference_as_percent_of_the_mean_size": 10.0, "mean_absolute_difference_in_changes_between_members_as_percent_of_their_mean_size": 28.6}, "optB88-vdW against rev-vdW-DF2": {"on_each_member's_sign": {"agree": 2, "disagree": 0}, "on_each_pair's_order": {"agree": 1, "disagree": 0}, "mean_difference": -12.5, "mean_absolute_difference_as_percent_of_the_mean_size": 2.5, "mean_absolute_difference_in_changes_between_members_as_percent_of_their_mean_size": 7.1}}}, {"quantity": "the lowest temperature at which one dose of the precursor by itself leaves a C atom a nm² in broken ligands, in K", "methods_and_checks": ["Our own mean-field simulations of thermal ALD on one face of the film, every 25 °C from 50 to 650 °C, with rate constants from plane-wave DFT: rev-vdW-DF2's structures and vibrations, and each functional's single points. Doses are 10 Pa of the precursor for 2 s and 100 Pa of each co-reactant for 10 s. optB88-vdW is close kin to rev-vdW-DF2, and RPBE has no dispersion, which can give a molecule a false barrier to landing. The model has only the film's own surface and buries free carbon only where a quantity says so, so it can miss the decomposition that ends a real window. It assumes that by-products never return, so that an uphill cycle can run, that a dose of Si or B limits itself, and that just one layer of a compound film can react in a cycle, and mixes freely. It also assumes that H and a co-reactant's own species don't crowd the precursor's, though in DFT's layers they do. Many windows rest on that, so a note gives rev-vdW-DF2's value with shared crowding where it differs. Each cycle has its own list of steps, whose choice can change a carbon-bearing precursor's growth hundreds of times, and decide whether there is any. A full layer can jam, since a step's products need their whole size in it, which can give a false lack of growth. Growth can be very sensitive to those sizes: making one residue 7% smaller cut one cycle's a hundredfold, and giving fragments that differ only in H their own sizes, in place of one, moved some onsets by over 200 K, in several functionals alike. Growth counts as the film's where it's near its composition, the precursor doesn't go on depositing with its residues, and no one foreign solid stays favoured, with over one atom a nm² of its foreign elements on the face, through all the doses (in unlimited growth, the precursor's) of the last cycle, or of most of the last ones where they swing. One usually is after some dose, so a real film may be impure. Growth doesn't count as self-limited where a longer dose of the precursor, or of a co-reactant with Al or Zn, was found to raise the deposit steeply, to several layers. All four functionals put every checked deposition from a halide, a carbonyl or RuO4 too far uphill, by about half of its enthalpy's mean size, so a lack of growth, or etching, may be false even where they agree. This model missed our pass mark against published processes (70% of each outcome right, and temperatures within 50 K, better than guessing their median and 75% in order). So did an earlier version, whose cases guided its changes. It ran at its own doses, on flat faces, and is fitted to no case, but wasn't built blind to any. Growth counted, self-limited or not, at any temperature that the paper tried, unless one foreign solid stayed favoured. The figures are rev-vdW-DF2's. Its new cases are too few for a pass. Of 6 processes that grew the metal, it grew it in 3, but all of those are just old cases with one more dose. In 6 that grew an oxide or a nitride, it grew no metal, but nothing else either. For 7 precursors, its temperatures of decomposition were a mean 219 K from the published ones (42% of the absolute temperature; +162 K with its sign), or 120 K (23%; +40 K) if their carbon can become graphite, against 85 K for guessing their median. Many of the published ones are only upper bounds, and one is disputed. On the old cases, which are no test of the changes, it grew the metal in 19 of the 24 that did (RPBE in 4, and rev-vdW-DF2 in 2 if every adsorbate crowds every other), and wrongly in 3 of the 11 that didn't. It was off by 78 K (16%; +58 K) in 18 lowest reported temperatures of growth, against 47 K for guessing, and by 267 K (50%; +255 K) in 8 of decomposition, or 126 K (24%; +37 K) with graphite, against 86 K. Temperatures outside 50 to 650 °C count as those ends, and without graphite 9 of the 15 precursors didn't decompose below 650 °C. Most of the processes that grew the metal burn the ligands of Ru, Rh or Ir, and none confirms the model's growth from a chloride, or of a silicide or an aluminide. The model also missed our pass mark on published processes for Co, Cu, Ni, Pt, W and four nitrides, with no silicide or aluminide among them. They were listed beforehand, but the model was then changed after runs on closely related cycles, and a few weren't calculated. In rev-vdW-DF2 it grew the metal in 13 of 15 that did (7 if every adsorbate crowds every other, and 4 in RPBE), though two of those were only a Cu precursor's own decomposition. The count stayed at 13 until more of nitrogen's steps were added, which made it 14, but that came after these results had been seen, so the gain is no test. It grew the metal in just 2 of 12 more that had been set aside as poorer tests. It grew a conducting nitride in 2 of 10 that did, and only from 450 °C. Of 28 that gave an oxide, another nitride or nothing, it wrongly grew the conductor in 11 (4 with that crowding), and nothing in 14. With O₂ or O₃ as the only co-reactant, all 12 processes of Co, Cu, Ni and W really gave oxides, but it gave the metal in 7. It was off by a mean 122 K (23% of the absolute temperature; +89 K with its sign) in 11 lowest reported temperatures of growth, most of all on the nitrides, against 79 K for guessing their median. In 11 temperatures of decomposition, many only bounds and none on Cu or Ni, it was off by 264 K (51%; +264 K), or 135 K (26%; +84 K) with graphite, against 66 K. Those figures count as 650 °C the 2 that didn't grow below that, and the 7 that didn't decompose (1 with graphite)."], "members": [{"member": "Ir(100)", "note": "Perhaps lower in rev-vdW-DF2, r²SCAN+rVV10 and optB88-vdW. The precursor's carbon has no sink in the model's main runs, so any that stays shuts the face, and limits the growth by assumption. A lack of deposition by the precursor alone, or a window's upper end, is therefore no sign that it's stable. In the other limit, if its carbon can also become graphite with no barrier, which may be too easy, the precursor alone first goes on depositing at 150 °C in rev-vdW-DF2. Only bare C atoms and chains become graphite, so any other fragments can jam the face, and delay that by over 100 K.", "rev-vdW-DF2": 323.0, "r²SCAN+rVV10": 323.0, "optB88-vdW": 323.0, "RPBE": 698.0}, {"member": "Ir(111)", "note": "None up to 923 K in RPBE. Perhaps lower in rev-vdW-DF2, r²SCAN+rVV10 and optB88-vdW. As the precursor lands, a ligand already lets go of much of its hold on the metal, so its binding includes that, and its first barriers aren't those of the whole molecule. Whether a search finds such a form is partly chance, and can make similar precursors' binding differ by over 2 eV. The precursor's carbon has no sink in the model's main runs, so any that stays shuts the face, and limits the growth by assumption. A lack of deposition by the precursor alone, or a window's upper end, is therefore no sign that it's stable. In the other limit, if its carbon can also become graphite with no barrier, which may be too easy, the precursor alone first goes on depositing at 200 °C in rev-vdW-DF2. Only bare C atoms and chains become graphite, so any other fragments can jam the face, and delay that by over 100 K.", "rev-vdW-DF2": 323.0, "r²SCAN+rVV10": 323.0, "optB88-vdW": 323.0}, {"member": "Ir(211)", "note": "Perhaps lower in rev-vdW-DF2, r²SCAN+rVV10, optB88-vdW and RPBE. In the model all sites are alike, and each fragment and top has the best place that was found, so on this face every site can act as the step's edge, and the terraces have no paths of their own. As the precursor lands, a ligand already lets go of much of its hold on the metal, so its binding includes that, and its first barriers aren't those of the whole molecule. Whether a search finds such a form is partly chance, and can make similar precursors' binding differ by over 2 eV. The precursor's carbon has no sink in the model's main runs, so any that stays shuts the face, and limits the growth by assumption. A lack of deposition by the precursor alone, or a window's upper end, is therefore no sign that it's stable. In the other limit, if its carbon can also become graphite with no barrier, which may be too easy, the precursor alone first goes on depositing at 50 °C in rev-vdW-DF2. Only bare C atoms and chains become graphite, so any other fragments can jam the face, and delay that by over 100 K.", "rev-vdW-DF2": 323.0, "r²SCAN+rVV10": 323.0, "optB88-vdW": 323.0, "RPBE": 323.0}], "agreement": {"margin": 25.0, "all methods but RPBE": {"on_each_member's_sign": {"agree": 3, "disagree": 0}, "on_each_pair's_order": {"agree": 0, "disagree": 0, "too_close_to_tell": 3}}, "all methods": {"on_each_member's_sign": {"agree": 3, "disagree": 0}, "on_each_pair's_order": {"agree": 0, "disagree": 0, "too_close_to_tell": 3}}, "r²SCAN+rVV10 against rev-vdW-DF2": {"on_each_member's_sign": {"agree": 3, "disagree": 0}, "on_each_pair's_order": {"agree": 0, "disagree": 0, "too_close_to_tell": 3}, "mean_difference": 0.0, "mean_absolute_difference_as_percent_of_the_mean_size": 0.0, "mean_absolute_difference_in_changes_between_members_as_percent_of_their_mean_size": null}, "optB88-vdW against rev-vdW-DF2": {"on_each_member's_sign": {"agree": 3, "disagree": 0}, "on_each_pair's_order": {"agree": 0, "disagree": 0, "too_close_to_tell": 3}, "mean_difference": 0.0, "mean_absolute_difference_as_percent_of_the_mean_size": 0.0, "mean_absolute_difference_in_changes_between_members_as_percent_of_their_mean_size": null}, "RPBE against rev-vdW-DF2": {"on_each_member's_sign": {"agree": 2, "disagree": 0}, "on_each_pair's_order": {"agree": 0, "disagree": 0, "too_close_to_tell": 1}, "mean_difference": 188.0, "mean_absolute_difference_as_percent_of_the_mean_size": 58.0, "mean_absolute_difference_in_changes_between_members_as_percent_of_their_mean_size": null}}}, {"quantity": "the lowest temperature at which the precursor by itself goes on depositing if its carbon can also become graphite with no barrier, in K", "methods_and_checks": ["Our own mean-field simulations of thermal ALD on one face of the film, every 25 °C from 50 to 650 °C, with rate constants from plane-wave DFT: rev-vdW-DF2's structures and vibrations, and each functional's single points. Doses are 10 Pa of the precursor for 2 s and 100 Pa of each co-reactant for 10 s. optB88-vdW is close kin to rev-vdW-DF2, and RPBE has no dispersion, which can give a molecule a false barrier to landing. The model has only the film's own surface and buries free carbon only where a quantity says so, so it can miss the decomposition that ends a real window. It assumes that by-products never return, so that an uphill cycle can run, that a dose of Si or B limits itself, and that just one layer of a compound film can react in a cycle, and mixes freely. It also assumes that H and a co-reactant's own species don't crowd the precursor's, though in DFT's layers they do. Many windows rest on that, so a note gives rev-vdW-DF2's value with shared crowding where it differs. Each cycle has its own list of steps, whose choice can change a carbon-bearing precursor's growth hundreds of times, and decide whether there is any. A full layer can jam, since a step's products need their whole size in it, which can give a false lack of growth. Growth can be very sensitive to those sizes: making one residue 7% smaller cut one cycle's a hundredfold, and giving fragments that differ only in H their own sizes, in place of one, moved some onsets by over 200 K, in several functionals alike. Growth counts as the film's where it's near its composition, the precursor doesn't go on depositing with its residues, and no one foreign solid stays favoured, with over one atom a nm² of its foreign elements on the face, through all the doses (in unlimited growth, the precursor's) of the last cycle, or of most of the last ones where they swing. One usually is after some dose, so a real film may be impure. Growth doesn't count as self-limited where a longer dose of the precursor, or of a co-reactant with Al or Zn, was found to raise the deposit steeply, to several layers. All four functionals put every checked deposition from a halide, a carbonyl or RuO4 too far uphill, by about half of its enthalpy's mean size, so a lack of growth, or etching, may be false even where they agree. This model missed our pass mark against published processes (70% of each outcome right, and temperatures within 50 K, better than guessing their median and 75% in order). So did an earlier version, whose cases guided its changes. It ran at its own doses, on flat faces, and is fitted to no case, but wasn't built blind to any. Growth counted, self-limited or not, at any temperature that the paper tried, unless one foreign solid stayed favoured. The figures are rev-vdW-DF2's. Its new cases are too few for a pass. Of 6 processes that grew the metal, it grew it in 3, but all of those are just old cases with one more dose. In 6 that grew an oxide or a nitride, it grew no metal, but nothing else either. For 7 precursors, its temperatures of decomposition were a mean 219 K from the published ones (42% of the absolute temperature; +162 K with its sign), or 120 K (23%; +40 K) if their carbon can become graphite, against 85 K for guessing their median. Many of the published ones are only upper bounds, and one is disputed. On the old cases, which are no test of the changes, it grew the metal in 19 of the 24 that did (RPBE in 4, and rev-vdW-DF2 in 2 if every adsorbate crowds every other), and wrongly in 3 of the 11 that didn't. It was off by 78 K (16%; +58 K) in 18 lowest reported temperatures of growth, against 47 K for guessing, and by 267 K (50%; +255 K) in 8 of decomposition, or 126 K (24%; +37 K) with graphite, against 86 K. Temperatures outside 50 to 650 °C count as those ends, and without graphite 9 of the 15 precursors didn't decompose below 650 °C. Most of the processes that grew the metal burn the ligands of Ru, Rh or Ir, and none confirms the model's growth from a chloride, or of a silicide or an aluminide. The model also missed our pass mark on published processes for Co, Cu, Ni, Pt, W and four nitrides, with no silicide or aluminide among them. They were listed beforehand, but the model was then changed after runs on closely related cycles, and a few weren't calculated. In rev-vdW-DF2 it grew the metal in 13 of 15 that did (7 if every adsorbate crowds every other, and 4 in RPBE), though two of those were only a Cu precursor's own decomposition. The count stayed at 13 until more of nitrogen's steps were added, which made it 14, but that came after these results had been seen, so the gain is no test. It grew the metal in just 2 of 12 more that had been set aside as poorer tests. It grew a conducting nitride in 2 of 10 that did, and only from 450 °C. Of 28 that gave an oxide, another nitride or nothing, it wrongly grew the conductor in 11 (4 with that crowding), and nothing in 14. With O₂ or O₃ as the only co-reactant, all 12 processes of Co, Cu, Ni and W really gave oxides, but it gave the metal in 7. It was off by a mean 122 K (23% of the absolute temperature; +89 K with its sign) in 11 lowest reported temperatures of growth, most of all on the nitrides, against 79 K for guessing their median. In 11 temperatures of decomposition, many only bounds and none on Cu or Ni, it was off by 264 K (51%; +264 K), or 135 K (26%; +84 K) with graphite, against 66 K. Those figures count as 650 °C the 2 that didn't grow below that, and the 7 that didn't decompose (1 with graphite)."], "members": [{"member": "Ir(100)", "note": "No temperature can be given in RPBE. With shared crowding, 473 K. The precursor's carbon has no sink in the model's main runs, so any that stays shuts the face, and limits the growth by assumption. A lack of deposition by the precursor alone, or a window's upper end, is therefore no sign that it's stable. In the other limit, if its carbon can also become graphite with no barrier, which may be too easy, the precursor alone first goes on depositing at 150 °C in rev-vdW-DF2. Only bare C atoms and chains become graphite, so any other fragments can jam the face, and delay that by over 100 K.", "rev-vdW-DF2": 423.0, "r²SCAN+rVV10": 448.0, "optB88-vdW": 423.0}, {"member": "Ir(111)", "note": "No temperature can be given in RPBE. As the precursor lands, a ligand already lets go of much of its hold on the metal, so its binding includes that, and its first barriers aren't those of the whole molecule. Whether a search finds such a form is partly chance, and can make similar precursors' binding differ by over 2 eV. The precursor's carbon has no sink in the model's main runs, so any that stays shuts the face, and limits the growth by assumption. A lack of deposition by the precursor alone, or a window's upper end, is therefore no sign that it's stable. In the other limit, if its carbon can also become graphite with no barrier, which may be too easy, the precursor alone first goes on depositing at 200 °C in rev-vdW-DF2. Only bare C atoms and chains become graphite, so any other fragments can jam the face, and delay that by over 100 K.", "rev-vdW-DF2": 473.0, "r²SCAN+rVV10": 523.0, "optB88-vdW": 473.0}, {"member": "Ir(211)", "note": "Perhaps lower in rev-vdW-DF2, r²SCAN+rVV10 and optB88-vdW. In the model all sites are alike, and each fragment and top has the best place that was found, so on this face every site can act as the step's edge, and the terraces have no paths of their own. As the precursor lands, a ligand already lets go of much of its hold on the metal, so its binding includes that, and its first barriers aren't those of the whole molecule. Whether a search finds such a form is partly chance, and can make similar precursors' binding differ by over 2 eV. The precursor's carbon has no sink in the model's main runs, so any that stays shuts the face, and limits the growth by assumption. A lack of deposition by the precursor alone, or a window's upper end, is therefore no sign that it's stable. In the other limit, if its carbon can also become graphite with no barrier, which may be too easy, the precursor alone first goes on depositing at 50 °C in rev-vdW-DF2. Only bare C atoms and chains become graphite, so any other fragments can jam the face, and delay that by over 100 K.", "rev-vdW-DF2": 323.0, "r²SCAN+rVV10": 323.0, "optB88-vdW": 323.0, "RPBE": 523.0}], "agreement": {"margin": 25.0, "all methods but RPBE": {"on_each_member's_sign": {"agree": 3, "disagree": 0}, "on_each_pair's_order": {"agree": 3, "disagree": 0}}, "all methods": {"on_each_member's_sign": {"agree": 3, "disagree": 0}, "on_each_pair's_order": {"agree": 3, "disagree": 0}}, "r²SCAN+rVV10 against rev-vdW-DF2": {"on_each_member's_sign": {"agree": 3, "disagree": 0}, "on_each_pair's_order": {"agree": 3, "disagree": 0}, "mean_difference": 25.0, "mean_absolute_difference_as_percent_of_the_mean_size": 6.2, "mean_absolute_difference_in_changes_between_members_as_percent_of_their_mean_size": 33.3}, "optB88-vdW against rev-vdW-DF2": {"on_each_member's_sign": {"agree": 3, "disagree": 0}, "on_each_pair's_order": {"agree": 3, "disagree": 0}, "mean_difference": 0.0, "mean_absolute_difference_as_percent_of_the_mean_size": 0.0, "mean_absolute_difference_in_changes_between_members_as_percent_of_their_mean_size": 0.0}}}, {"quantity": "the width of the film's window of self-limited growth up to 400 °C, in K (25 for each temperature in it)", "methods_and_checks": ["Our own mean-field simulations of thermal ALD on one face of the film, every 25 °C from 50 to 650 °C, with rate constants from plane-wave DFT: rev-vdW-DF2's structures and vibrations, and each functional's single points. Doses are 10 Pa of the precursor for 2 s and 100 Pa of each co-reactant for 10 s. optB88-vdW is close kin to rev-vdW-DF2, and RPBE has no dispersion, which can give a molecule a false barrier to landing. The model has only the film's own surface and buries free carbon only where a quantity says so, so it can miss the decomposition that ends a real window. It assumes that by-products never return, so that an uphill cycle can run, that a dose of Si or B limits itself, and that just one layer of a compound film can react in a cycle, and mixes freely. It also assumes that H and a co-reactant's own species don't crowd the precursor's, though in DFT's layers they do. Many windows rest on that, so a note gives rev-vdW-DF2's value with shared crowding where it differs. Each cycle has its own list of steps, whose choice can change a carbon-bearing precursor's growth hundreds of times, and decide whether there is any. A full layer can jam, since a step's products need their whole size in it, which can give a false lack of growth. Growth can be very sensitive to those sizes: making one residue 7% smaller cut one cycle's a hundredfold, and giving fragments that differ only in H their own sizes, in place of one, moved some onsets by over 200 K, in several functionals alike. Growth counts as the film's where it's near its composition, the precursor doesn't go on depositing with its residues, and no one foreign solid stays favoured, with over one atom a nm² of its foreign elements on the face, through all the doses (in unlimited growth, the precursor's) of the last cycle, or of most of the last ones where they swing. One usually is after some dose, so a real film may be impure. Growth doesn't count as self-limited where a longer dose of the precursor, or of a co-reactant with Al or Zn, was found to raise the deposit steeply, to several layers. All four functionals put every checked deposition from a halide, a carbonyl or RuO4 too far uphill, by about half of its enthalpy's mean size, so a lack of growth, or etching, may be false even where they agree. This model missed our pass mark against published processes (70% of each outcome right, and temperatures within 50 K, better than guessing their median and 75% in order). So did an earlier version, whose cases guided its changes. It ran at its own doses, on flat faces, and is fitted to no case, but wasn't built blind to any. Growth counted, self-limited or not, at any temperature that the paper tried, unless one foreign solid stayed favoured. The figures are rev-vdW-DF2's. Its new cases are too few for a pass. Of 6 processes that grew the metal, it grew it in 3, but all of those are just old cases with one more dose. In 6 that grew an oxide or a nitride, it grew no metal, but nothing else either. For 7 precursors, its temperatures of decomposition were a mean 219 K from the published ones (42% of the absolute temperature; +162 K with its sign), or 120 K (23%; +40 K) if their carbon can become graphite, against 85 K for guessing their median. Many of the published ones are only upper bounds, and one is disputed. On the old cases, which are no test of the changes, it grew the metal in 19 of the 24 that did (RPBE in 4, and rev-vdW-DF2 in 2 if every adsorbate crowds every other), and wrongly in 3 of the 11 that didn't. It was off by 78 K (16%; +58 K) in 18 lowest reported temperatures of growth, against 47 K for guessing, and by 267 K (50%; +255 K) in 8 of decomposition, or 126 K (24%; +37 K) with graphite, against 86 K. Temperatures outside 50 to 650 °C count as those ends, and without graphite 9 of the 15 precursors didn't decompose below 650 °C. Most of the processes that grew the metal burn the ligands of Ru, Rh or Ir, and none confirms the model's growth from a chloride, or of a silicide or an aluminide. The model also missed our pass mark on published processes for Co, Cu, Ni, Pt, W and four nitrides, with no silicide or aluminide among them. They were listed beforehand, but the model was then changed after runs on closely related cycles, and a few weren't calculated. In rev-vdW-DF2 it grew the metal in 13 of 15 that did (7 if every adsorbate crowds every other, and 4 in RPBE), though two of those were only a Cu precursor's own decomposition. The count stayed at 13 until more of nitrogen's steps were added, which made it 14, but that came after these results had been seen, so the gain is no test. It grew the metal in just 2 of 12 more that had been set aside as poorer tests. It grew a conducting nitride in 2 of 10 that did, and only from 450 °C. Of 28 that gave an oxide, another nitride or nothing, it wrongly grew the conductor in 11 (4 with that crowding), and nothing in 14. With O₂ or O₃ as the only co-reactant, all 12 processes of Co, Cu, Ni and W really gave oxides, but it gave the metal in 7. It was off by a mean 122 K (23% of the absolute temperature; +89 K with its sign) in 11 lowest reported temperatures of growth, most of all on the nitrides, against 79 K for guessing their median. In 11 temperatures of decomposition, many only bounds and none on Cu or Ni, it was off by 264 K (51%; +264 K), or 135 K (26%; +84 K) with graphite, against 66 K. Those figures count as 650 °C the 2 that didn't grow below that, and the 7 that didn't decompose (1 with graphite)."], "members": [{"member": "Ir(100)", "note": "The precursor's carbon has no sink in the model's main runs, so any that stays shuts the face, and limits the growth by assumption. A lack of deposition by the precursor alone, or a window's upper end, is therefore no sign that it's stable. In the other limit, if its carbon can also become graphite with no barrier, which may be too easy, the precursor alone first goes on depositing at 150 °C in rev-vdW-DF2. Only bare C atoms and chains become graphite, so any other fragments can jam the face, and delay that by over 100 K.", "rev-vdW-DF2": 0.0, "r²SCAN+rVV10": 0.0, "optB88-vdW": 0.0, "RPBE": 0.0}, {"member": "Ir(111)", "note": "As the precursor lands, a ligand already lets go of much of its hold on the metal, so its binding includes that, and its first barriers aren't those of the whole molecule. Whether a search finds such a form is partly chance, and can make similar precursors' binding differ by over 2 eV. The precursor's carbon has no sink in the model's main runs, so any that stays shuts the face, and limits the growth by assumption. A lack of deposition by the precursor alone, or a window's upper end, is therefore no sign that it's stable. In the other limit, if its carbon can also become graphite with no barrier, which may be too easy, the precursor alone first goes on depositing at 200 °C in rev-vdW-DF2. Only bare C atoms and chains become graphite, so any other fragments can jam the face, and delay that by over 100 K.", "rev-vdW-DF2": 0.0, "r²SCAN+rVV10": 0.0, "optB88-vdW": 0.0, "RPBE": 0.0}, {"member": "Ir(211)", "note": "In the model all sites are alike, and each fragment and top has the best place that was found, so on this face every site can act as the step's edge, and the terraces have no paths of their own. As the precursor lands, a ligand already lets go of much of its hold on the metal, so its binding includes that, and its first barriers aren't those of the whole molecule. Whether a search finds such a form is partly chance, and can make similar precursors' binding differ by over 2 eV. The precursor's carbon has no sink in the model's main runs, so any that stays shuts the face, and limits the growth by assumption. A lack of deposition by the precursor alone, or a window's upper end, is therefore no sign that it's stable. In the other limit, if its carbon can also become graphite with no barrier, which may be too easy, the precursor alone first goes on depositing at 50 °C in rev-vdW-DF2. Only bare C atoms and chains become graphite, so any other fragments can jam the face, and delay that by over 100 K. Growth counts as self-limited at 100 and 275 to 300 °C in optB88-vdW, though it's unlimited at a lower temperature. Only thresholds tell the two apart, so it may still rise in step with the dose. ", "rev-vdW-DF2": 0.0, "r²SCAN+rVV10": 0.0, "optB88-vdW": 0.0, "RPBE": 0.0}], "agreement": {"margin": 25.0, "all methods but RPBE": {"on_each_member's_sign": {"agree": 0, "disagree": 0, "too_close_to_tell": 3}, "on_each_pair's_order": {"agree": 0, "disagree": 0, "too_close_to_tell": 3}}, "all methods": {"on_each_member's_sign": {"agree": 0, "disagree": 0, "too_close_to_tell": 3}, "on_each_pair's_order": {"agree": 0, "disagree": 0, "too_close_to_tell": 3}}, "r²SCAN+rVV10 against rev-vdW-DF2": {"on_each_member's_sign": {"agree": 0, "disagree": 0, "too_close_to_tell": 3}, "on_each_pair's_order": {"agree": 0, "disagree": 0, "too_close_to_tell": 3}, "mean_difference": 0.0, "mean_absolute_difference_as_percent_of_the_mean_size": null, "mean_absolute_difference_in_changes_between_members_as_percent_of_their_mean_size": null}, "optB88-vdW against rev-vdW-DF2": {"on_each_member's_sign": {"agree": 0, "disagree": 0, "too_close_to_tell": 3}, "on_each_pair's_order": {"agree": 0, "disagree": 0, "too_close_to_tell": 3}, "mean_difference": 0.0, "mean_absolute_difference_as_percent_of_the_mean_size": null, "mean_absolute_difference_in_changes_between_members_as_percent_of_their_mean_size": null}, "RPBE against rev-vdW-DF2": {"on_each_member's_sign": {"agree": 0, "disagree": 0, "too_close_to_tell": 3}, "on_each_pair's_order": {"agree": 0, "disagree": 0, "too_close_to_tell": 3}, "mean_difference": 0.0, "mean_absolute_difference_as_percent_of_the_mean_size": null, "mean_absolute_difference_in_changes_between_members_as_percent_of_their_mean_size": null}}}]}